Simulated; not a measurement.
{"formula": "Ti4AgSi4", "space_group": "C2/m", "property": "plasma frequency and Fermi velocity", "method": {"name": "r²SCAN", "program": "The DFT code and BoltzTraP2 26.3.1", "known_error": "In our tests on 28 metals, its plasma frequencies missed the measured ones by 13% in the median and were mostly too high, most of all in the magnets Fe and FeSn, at 1.7 and 2.6 times the measured."}, "notes": ["BoltzTraP2 interpolated the bands from 404 irreducible k-points. The sums over the Fermi surface are at 300 K, without spin–orbit coupling. The plasma frequency is Drude's, unscreened. All electrons are taken to have one mean free path λ, which isn't calculated. Correlations that make electrons heavier are left out."], "structure": {"cell": {"a": 9.29, "b": 3.723, "c": 8.54, "beta": 111.73}, "sites": [["Ti", "4i", 0.0987, 0, 0.3836], ["Ti", "4i", 0.2448, 0, 0.8329], ["Ag", "2a", 0, 0, 0], ["Si", "4i", 0.3743, 0, 0.3909], ["Si", "4i", 0.454, 0, 0.1618]], "relaxed_in": "r²SCAN", "starting_structure": "a guess, made by putting other elements into a known structure and scaling its cell"}, "values": {"plasma_frequency_eV": 2.65, "rms_fermi_velocity_1e5_m_per_s": 2.95, "resistivity_times_mean_free_path_1e-16_ohm_m2": 22.5, "lowest_plasma_frequency_eV": 2.44, "highest_plasma_frequency_eV": 2.91, "resistivity_times_mean_free_path_along_best_axis_1e-16_ohm_m2": 20.3, "resistivity_times_mean_free_path_along_worst_axis_1e-16_ohm_m2": 25.5}, "ground_state": {"method": "r²SCAN", "program": "dft", "energy_above_hull_meV_per_atom": 125, "magnetic_order": "none"}, "notes_on_the_results": {"notes": ["The plasma frequency is 2.91 eV at 3° from c, 2.58 at 3° from the normal to the bc plane and 2.44 along b, with a root mean square of 2.65. On their own k-mesh, these sums have 0.47 states per eV and atom at the Fermi level.", "The resistivity times λ is 20.3 × 10⁻¹⁶ Ω m² at 6° from c, 22.5 at 6° from the normal to the bc plane and 25.5 along b, with a harmonic mean of 22.5."]}, "run_times": {"this_property": ["r²SCAN single point with band energies, 3 runs (9 atoms, 384 k-points): from 9 s (bands at 404 k-points) to 14 s (bands at 320 k-points) on 16 vCPUs (AMD EPYC), summing to 35 s.", "BoltzTraP2, band interpolation and Boltzmann transport, 2 runs (9 atoms, 5 bands): 4 s (181 irreducible k-points) and 4 s (404 irreducible k-points) on 4 vCPUs (AMD EPYC).", "Together these used 9.9 vCPU-minutes."]}}